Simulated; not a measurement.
{"formula": "Sr3Ga10GeO20", "space_group": "C2/m", "property": "band gap", "method": {"name": "HSE06, without phonons or spin–orbit coupling, but for the values that name the coupling", "program": "dft", "known_error": "In our tests on crystals other than halides to which it gave 4 to 6 eV, HSE06 missed 14 measured band gaps by 0.4 eV on average, nearly always too narrow, and 28 edges of absorption by as much, either way."}, "notes": ["HSE06's band edges were sought on its k-mesh, at points where the ground state's bands lie at or near their edges, and where its own levels pointed to a narrower gap. So a place that symmetry doesn't fix is usually taken from those bands, and is only rough.", "Coordinates of k are in the reciprocal axes of the conventional cell."], "values": {"band_gap_eV": 4.55, "gap_type": "indirect", "valence_top_at": "near k = (1.26, 0, −0.37)", "conduction_bottom_at": "Γ", "least_direct_gap_eV": 4.58, "least_direct_gap_at": "Γ", "band_gap_with_spin_orbit_eV": 4.55}, "structure": {"cell": {"a": 15.546, "b": 11.638, "c": 5.071, "beta": 108.46}, "sites": [["Sr", "2a", 0, 0, 0], ["Sr", "4i", 0.2774, 0, 0.288], ["Ga", "4h", 0, 0.3678, 0.5], ["Ga", "8j", 0.1385, 0.2853, 0.1671], ["Ga", "8j", 0.1427, 0.1357, 0.6555], ["Ge", "2b", 0, 0.5, 0], ["O", "4i", 0.0933, 0, 0.4988], ["O", "4i", 0.4343, 0, 0.6203], ["O", "8j", 0.0723, 0.3854, 0.896], ["O", "8j", 0.0814, 0.2545, 0.431], ["O", "8j", 0.1412, 0.1411, 0.0166], ["O", "8j", 0.2405, 0.3648, 0.3469]], "relaxed_in": "r²SCAN", "starting_structure": "a guess, made by putting other elements into another crystal's structure, and relaxing or resizing it with learned potentials"}, "ground_state": {"method": "r²SCAN", "program": "dft", "energy_above_hull_meV_per_atom": 7, "band_gap_eV": 3.42, "magnetic_order": "none"}, "notes_on_the_results": {"notes": ["Spin–orbit coupling doesn't change the gap in r²SCAN on this structure, and so is taken not to change HSE06's."]}, "run_times": {"this_property": ["HSE06 single point with band energies (34 atoms, 18 k-points, bands at 5 k-points): 33 s on 16 vCPUs (AMD EPYC).", "r²SCAN+SOC single point with band energies (34 atoms, 24 k-points, with a search for the band edges over many further k-points): 34 s on 16 vCPUs (AMD EPYC).", "Together these used 18 vCPU-minutes.", "Of these, the runs added for a study of the band edges with spin–orbit coupling (methods run: r²SCAN+SOC) used 9.1 vCPU-minutes.", "A calculation may also rest on runs that weren't added for it."]}}